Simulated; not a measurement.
{"series": "Adsorption of iPrOH on α-Al₂O₃(0001)", "what_changes": "how the surface is ended", "about": "These values are gathered from the members' own records, and the series may have further members that aren't given here. A pair of members is compared in the methods that have both. The methods disagree on it if two put it in opposite orders, each by more than any stated margin, and it's otherwise too close to tell if one is within that margin. Signs are counted likewise. A percentage is null where the mean size is within the margin. Agreement between methods doesn't show that they're right.", "quantities": [{"quantity": "adsorption energy, in eV", "methods_and_checks": ["Plane-wave PAW DFT, with one adsorbate in a periodic slab's cell. A learned potential proposed the poses, r²SCAN+rVV10 relaxed the best, and the other functionals took its lowest structure, which they relaxed again on metals and left as it was elsewhere, so another form may be lower in them. Each value is for the lowest structure found in which the adsorbate stays whole, counted from the clean slab and the free adsorbate, and is negative for binding. A member that reacted in every start, or in effect in its lowest structure, is missing. Reactions weren't searched for and no barrier was calculated, so a member with no remark on a lower product may be only metastable too. Members can also differ in their cell, as each one's coverage shows, and unlike surfaces in their slab's thickness and in how fully they're ended."], "members": [{"member": "bare α-Al₂O₃(0001)", "note": "0.7 per nm²; O bonded to the surface's Al at 1.89 Å", "r²SCAN+rVV10": -1.83, "rev-vdW-DF2": -1.64, "RPBE-D3": -1.6, "HSE06-D3": -1.87, "ωB97M-V": -1.84}, {"member": "fluorinated α-Al₂O₃(0001), with 15.3 bridging F per nm²", "note": "0.7 per nm²; no bond to the surface; its class is unchecked against measurements", "r²SCAN+rVV10": -0.34, "rev-vdW-DF2": -0.27, "RPBE-D3": -0.28, "HSE06-D3": -0.35, "ωB97M-V": -0.36}, {"member": "hydroxylated α-Al₂O₃(0001), with 15.3 bridging OH per nm²", "note": "0.7 per nm²; hydrogen-bonded; its class is unchecked against measurements", "r²SCAN+rVV10": -0.82, "rev-vdW-DF2": -0.77, "RPBE-D3": -0.76, "HSE06-D3": -0.83, "ωB97M-V": -0.79}], "agreement": {"margin": 0.05, "all methods": {"on_each_member's_sign": {"agree": 3, "disagree": 0}, "on_each_pair's_order": {"agree": 3, "disagree": 0}}, "rev-vdW-DF2 against r²SCAN+rVV10": {"on_each_member's_sign": {"agree": 3, "disagree": 0}, "on_each_pair's_order": {"agree": 3, "disagree": 0}, "mean_difference": 0.103, "mean_absolute_difference_as_percent_of_the_mean_size": 10.4, "mean_absolute_difference_in_changes_between_members_as_percent_of_their_mean_size": 9.4}, "RPBE-D3 against r²SCAN+rVV10": {"on_each_member's_sign": {"agree": 3, "disagree": 0}, "on_each_pair's_order": {"agree": 3, "disagree": 0}, "mean_difference": 0.117, "mean_absolute_difference_as_percent_of_the_mean_size": 11.7, "mean_absolute_difference_in_changes_between_members_as_percent_of_their_mean_size": 11.4}, "HSE06-D3 against r²SCAN+rVV10": {"on_each_member's_sign": {"agree": 3, "disagree": 0}, "on_each_pair's_order": {"agree": 3, "disagree": 0}, "mean_difference": -0.02, "mean_absolute_difference_as_percent_of_the_mean_size": 2.0, "mean_absolute_difference_in_changes_between_members_as_percent_of_their_mean_size": 2.0}, "ωB97M-V against r²SCAN+rVV10": {"on_each_member's_sign": {"agree": 3, "disagree": 0}, "on_each_pair's_order": {"agree": 3, "disagree": 0}, "mean_difference": 0.0, "mean_absolute_difference_as_percent_of_the_mean_size": 2.0, "mean_absolute_difference_in_changes_between_members_as_percent_of_their_mean_size": 3.4}}}]}